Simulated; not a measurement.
{"series": "The 180° wall on (010), with the tetragonal pattern reversed and the polar layers in register, which is locally Pbca, moving so that the threefold oxygens pass through the cations' plane, into the next tetrahedron along c, with a proton bound to O, with a charge of +1, at (0.25, 0.75, 0.25) of the non-polar parent's cell, in a supercell of 168 sites", "what_changes": "the crystal", "about": "These values are gathered from the members' own records, and the series may have further members that aren't given here. A pair of members is compared in the methods that have both. The methods disagree on it if two put it in opposite orders, each by more than any stated margin, and it's otherwise too close to tell if one is within that margin. Signs are counted likewise. A percentage is null where the mean size is within the margin. Agreement between methods doesn't show that they're right.", "quantities": [{"quantity": "the defect's binding energy to the wall, in eV", "methods_and_checks": ["Plane-wave PAW DFT at 0 K in the DFT code. The structures are r²SCAN+rVV10's, and the other methods are single points on those, scaled to their own lattices. No measured binding energy was found. In cells of 1.5 to 2.25 times the area, those of 54 cases in wurtzites changed on average by 7% of their mean size (one more took another form), three in PbTiO₃ by 27% and nine in HfO₂ by 23%."], "members": [{"member": "HfO₂", "r²SCAN+rVV10": 0.012, "r²SCAN": 0.014, "PBEsol": 0.014, "LDA": 0.012, "HSE06": 0.014}, {"member": "Hf₀.₅Zr₀.₅O₂ (ordered, in planes that alternate along c)", "r²SCAN+rVV10": 0.017, "r²SCAN": 0.019, "PBEsol": 0.017, "LDA": 0.016, "HSE06": 0.018}, {"member": "ZrO₂", "r²SCAN+rVV10": 0.017, "r²SCAN": 0.02, "PBEsol": 0.018, "LDA": 0.015, "HSE06": 0.021}], "agreement": {"margin": 0.02, "all methods": {"on_each_member's_sign": {"agree": 0, "disagree": 0, "too_close_to_tell": 3}, "on_each_pair's_order": {"agree": 0, "disagree": 0, "too_close_to_tell": 3}}, "r²SCAN against r²SCAN+rVV10": {"on_each_member's_sign": {"agree": 0, "disagree": 0, "too_close_to_tell": 3}, "on_each_pair's_order": {"agree": 0, "disagree": 0, "too_close_to_tell": 3}, "mean_difference": 0.00233, "mean_absolute_difference_as_percent_of_the_mean_size": null, "mean_absolute_difference_in_changes_between_members_as_percent_of_their_mean_size": null}, "PBEsol against r²SCAN+rVV10": {"on_each_member's_sign": {"agree": 0, "disagree": 0, "too_close_to_tell": 3}, "on_each_pair's_order": {"agree": 0, "disagree": 0, "too_close_to_tell": 3}, "mean_difference": 0.001, "mean_absolute_difference_as_percent_of_the_mean_size": null, "mean_absolute_difference_in_changes_between_members_as_percent_of_their_mean_size": null}, "LDA against r²SCAN+rVV10": {"on_each_member's_sign": {"agree": 0, "disagree": 0, "too_close_to_tell": 3}, "on_each_pair's_order": {"agree": 0, "disagree": 0, "too_close_to_tell": 3}, "mean_difference": -0.001, "mean_absolute_difference_as_percent_of_the_mean_size": null, "mean_absolute_difference_in_changes_between_members_as_percent_of_their_mean_size": null}, "HSE06 against r²SCAN+rVV10": {"on_each_member's_sign": {"agree": 0, "disagree": 0, "too_close_to_tell": 3}, "on_each_pair's_order": {"agree": 0, "disagree": 0, "too_close_to_tell": 3}, "mean_difference": 0.00233, "mean_absolute_difference_as_percent_of_the_mean_size": null, "mean_absolute_difference_in_changes_between_members_as_percent_of_their_mean_size": null}}}, {"quantity": "the barrier of the step through the defect, as the mean of its two directions, less the clean wall's, in eV", "methods_and_checks": ["Plane-wave PAW DFT at 0 K in the DFT code. The structures are r²SCAN+rVV10's, and the other methods are single points on those, scaled to their own lattices. These barriers are for a periodic cell, and none has been checked against a measurement. In AlN eight defects' effects on one changed by 100% of their mean size, on average, in a cell of twice the area."], "members": [{"member": "HfO₂", "note": "Switching carries the defect along, and a wall that leaves it behind wasn't calculated.", "r²SCAN+rVV10": -0.01, "r²SCAN": -0.012, "PBEsol": -0.013, "LDA": -0.015, "HSE06": -0.017}, {"member": "Hf₀.₅Zr₀.₅O₂ (ordered, in planes that alternate along c)", "note": "Switching carries the defect along, and a wall that leaves it behind wasn't calculated.", "r²SCAN+rVV10": -0.01, "r²SCAN": -0.012, "PBEsol": -0.012, "LDA": -0.014, "HSE06": -0.016}, {"member": "ZrO₂", "note": "Switching carries the defect along, and a wall that leaves it behind wasn't calculated.", "r²SCAN+rVV10": 0.02, "r²SCAN": 0.019, "PBEsol": 0.018, "LDA": 0.015, "HSE06": 0.013}], "agreement": {"margin": 0.02, "all methods": {"on_each_member's_sign": {"agree": 0, "disagree": 0, "too_close_to_tell": 3}, "on_each_pair's_order": {"agree": 2, "disagree": 0, "too_close_to_tell": 1}}, "r²SCAN against r²SCAN+rVV10": {"on_each_member's_sign": {"agree": 0, "disagree": 0, "too_close_to_tell": 3}, "on_each_pair's_order": {"agree": 2, "disagree": 0, "too_close_to_tell": 1}, "mean_difference": -0.00167, "mean_absolute_difference_as_percent_of_the_mean_size": null, "mean_absolute_difference_in_changes_between_members_as_percent_of_their_mean_size": null}, "PBEsol against r²SCAN+rVV10": {"on_each_member's_sign": {"agree": 0, "disagree": 0, "too_close_to_tell": 3}, "on_each_pair's_order": {"agree": 2, "disagree": 0, "too_close_to_tell": 1}, "mean_difference": -0.00233, "mean_absolute_difference_as_percent_of_the_mean_size": null, "mean_absolute_difference_in_changes_between_members_as_percent_of_their_mean_size": null}, "LDA against r²SCAN+rVV10": {"on_each_member's_sign": {"agree": 0, "disagree": 0, "too_close_to_tell": 3}, "on_each_pair's_order": {"agree": 2, "disagree": 0, "too_close_to_tell": 1}, "mean_difference": -0.00467, "mean_absolute_difference_as_percent_of_the_mean_size": null, "mean_absolute_difference_in_changes_between_members_as_percent_of_their_mean_size": null}, "HSE06 against r²SCAN+rVV10": {"on_each_member's_sign": {"agree": 0, "disagree": 0, "too_close_to_tell": 3}, "on_each_pair's_order": {"agree": 2, "disagree": 0, "too_close_to_tell": 1}, "mean_difference": -0.00667, "mean_absolute_difference_as_percent_of_the_mean_size": null, "mean_absolute_difference_in_changes_between_members_as_percent_of_their_mean_size": null}}}, {"quantity": "the highest climb to pass the defect, in the harder direction, less the clean wall's barrier, in eV", "methods_and_checks": ["Plane-wave PAW DFT at 0 K in the DFT code. The structures are r²SCAN+rVV10's, and the other methods are single points on those, scaled to their own lattices. These barriers are for a periodic cell, and none has been checked against a measurement. In AlN eight defects' effects on one changed by 100% of their mean size, on average, in a cell of twice the area."], "members": [{"member": "HfO₂", "note": "Switching carries the defect along, and a wall that leaves it behind wasn't calculated.", "r²SCAN+rVV10": 0.115, "r²SCAN": 0.125, "PBEsol": 0.115, "LDA": 0.107, "HSE06": 0.126}, {"member": "Hf₀.₅Zr₀.₅O₂ (ordered, in planes that alternate along c)", "note": "Switching carries the defect along, and a wall that leaves it behind wasn't calculated.", "r²SCAN+rVV10": 0.105, "r²SCAN": 0.115, "PBEsol": 0.105, "LDA": 0.097, "HSE06": 0.118}, {"member": "ZrO₂", "note": "Switching carries the defect along, and a wall that leaves it behind wasn't calculated.", "r²SCAN+rVV10": 0.089, "r²SCAN": 0.098, "PBEsol": 0.089, "LDA": 0.081, "HSE06": 0.102}], "agreement": {"margin": 0.02, "all methods": {"on_each_member's_sign": {"agree": 3, "disagree": 0}, "on_each_pair's_order": {"agree": 1, "disagree": 0, "too_close_to_tell": 2}}, "r²SCAN against r²SCAN+rVV10": {"on_each_member's_sign": {"agree": 3, "disagree": 0}, "on_each_pair's_order": {"agree": 1, "disagree": 0, "too_close_to_tell": 2}, "mean_difference": 0.00967, "mean_absolute_difference_as_percent_of_the_mean_size": 9.4, "mean_absolute_difference_in_changes_between_members_as_percent_of_their_mean_size": null}, "PBEsol against r²SCAN+rVV10": {"on_each_member's_sign": {"agree": 3, "disagree": 0}, "on_each_pair's_order": {"agree": 1, "disagree": 0, "too_close_to_tell": 2}, "mean_difference": 0.0, "mean_absolute_difference_as_percent_of_the_mean_size": 0.0, "mean_absolute_difference_in_changes_between_members_as_percent_of_their_mean_size": null}, "LDA against r²SCAN+rVV10": {"on_each_member's_sign": {"agree": 3, "disagree": 0}, "on_each_pair's_order": {"agree": 1, "disagree": 0, "too_close_to_tell": 2}, "mean_difference": -0.008, "mean_absolute_difference_as_percent_of_the_mean_size": 7.8, "mean_absolute_difference_in_changes_between_members_as_percent_of_their_mean_size": null}, "HSE06 against r²SCAN+rVV10": {"on_each_member's_sign": {"agree": 3, "disagree": 0}, "on_each_pair's_order": {"agree": 1, "disagree": 0, "too_close_to_tell": 2}, "mean_difference": 0.0123, "mean_absolute_difference_as_percent_of_the_mean_size": 12.0, "mean_absolute_difference_in_changes_between_members_as_percent_of_their_mean_size": null}}}]}